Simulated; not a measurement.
{"material": "Fm-3m ScS(100) on F-43m TaRuSb(110)", "family": "metals on semiconductors and insulators", "design": {"substrate": "TaRuSb", "film": "ScS", "fit": 1}, "method": "One abrupt interface between two stoichiometric slabs in vacuum, at 0 K, with the film strained to the substrate. Indices are on the axes of each space group's standard setting. Each crystal was relaxed beforehand in r²SCAN+rVV10 in VASP. The learned potential PET-MAD ranked its faces and endings, and with D3 chose the arrangement, and but for magnetic metals and some other magnets set the film's thinning and inner displacements and each slab's far face, which DFT holds as they are. r²SCAN+rVV10 in our DFT code (PAW, 480 eV, dipole correction) relaxed up to 6 Å on each side of the interface, and the same atoms of each slab alone, for up to three pairs of endings. The values are those of the pair with the highest work of separation less the cost of its two cuts, which is the potential's less what the bare slabs gain in DFT. Band edges are those of the unstrained bulk crystals in HSE06, plus any spin–orbit shift from r²SCAN in VASP, lined up by the atoms' potentials in each slab's middle, and followed to the interface along any field there.", "check_against_measurements": {"summary": "The barriers were compared with published measurements on 249 pairs, whatever face was measured and with a pair's two barriers related by its measured gap, and were 0.45 eV off for electrons and 0.53 for holes (root mean square), with the largest misses on wide gaps. Their differences between two substrates under one metal beat predicting none, though for electrons only narrowly without the gaps of over 5 eV, but those between two metals on one substrate didn't: they were 0.44 eV off against 0.38, though 70% of those measured at 0.2 eV or more had the right sign. The works were compared with those of 62 pairs, mostly from liquid drops on ceramics or glass and then raised by 28% (the median by which the solid metals' calculated surface energies exceed their liquids' measured surface tensions), and were 0.76 J/m² too high on average, most of all on nitrides, SiC and diamond, and their differences were worse than predicting none (1.04 against 0.54 J/m²). The dipole is unchecked. Where two metals' barriers were calculated to differ by 0.65 eV or more, the measured difference was typically a third of that, so a ranking of metals is the calculation's, and may not hold in real contacts. The 25 electron barriers that were calculated at 0.6 eV or less, with 1.5 eV or more for holes, were 0.5 eV too low on average. About a fifth of the library was added after this comparison: most of its magnets, ordered alloys and semimetals, every crystal of over 24 atoms, and those with Pr, Nd or a noble gas. Eleven electron barriers with those metals, seven of them Cr's, were then 0.77 eV off, or 0.43 without Cr on BN, which was 2.2 eV too low. Three more were stopped unfinished.", "properties": {"electron barrier": {"bar": "missed, with an error in a change of substrate of 0.63 eV, against a bar of 0.40 and 1.31 for predicting no change", "least_change_taken_as_resolved": "0.65 eV"}, "hole barrier": {"bar": "missed, with an error in a change of substrate of 0.80 eV, against a bar of 0.40 and 1.71 for predicting no change", "least_change_taken_as_resolved": "0.8 eV"}}, "failed": {"a barrier's change between two metals on one substrate": "an error of 0.44 eV, against a bar of 0.40 and 0.38 for predicting no change", "work of separation": "an error in a change of 1.04 J/m², against a bar of 0.45 and 0.54 for predicting no change"}}, "warnings": ["Nothing tests how far the two crystals would react in time, or whether this interface could be grown. Other faces, endings or oxygen contents can give very different values."], "caution": "Some of these results are doubtful; see the notes after them.", "substrate": {"formula": "TaRuSb", "space_group": "F-43m", "lattice_lengths_A": [6.141, 6.141, 6.141], "face": "(110)", "cells_in_the_ending": 1, "outer_planes_before_relaxing": "TaRuSb, TaRuSb at 2.2 Å", "on_the_relaxed_bare_face": "each element's outermost atom lies at a depth of 0.0 Å for Sb, 0.4 Å for Ru and 0.4 Å for Ta", "hse06_gap_eV": 1.25, "r2scan_rvv10_gap_without_spin_orbit_coupling_eV": 0.86, "spin_orbit_coupling_included": true, "bare_ionisation_energy_eV": 4.77, "bare_electron_affinity_eV": 3.52}, "film": {"formula": "ScS", "space_group": "Fm-3m", "lattice_lengths_A": [5.205, 5.205, 5.205], "face": "(100)", "cells_in_the_ending": 1, "outer_planes_before_relaxing": "ScS, ScS at 2.6 Å", "on_the_relaxed_bare_face": "each element's outermost atom lies at a depth of 0.0 Å for S and 0.4 Å for Sc", "note": "The lattice lengths are the unstrained crystal's, and the bare levels the strained film's.", "bare_work_function_eV": 2.83}, "fit": "6 cells of ScS(100) on 3 of TaRuSb(110), with [011] along [1-1-2], in 80.0 Å² and 159 atoms; the film is strained by +2.2% and −3.7% in the plane and +0.4% along its normal", "values": {"electron_barrier_eV": 0.46, "hole_barrier_eV": 0.79, "work_of_separation_J_per_m2": 1.7, "shortest_distance_across_A": 2.5, "interface_dipole_eV": -1.15}, "standard_errors": {}, "definitions": {"electron_barrier_eV": "The substrate's conduction edge less the Fermi level.", "hole_barrier_eV": "The Fermi level less the substrate's valence edge.", "work_of_separation_J_per_m2": "The energy to part the interface into two relaxed slabs, with the film still strained.", "shortest_distance_across_A": "The shortest distance between an atom of the substrate and one of the film.", "interface_dipole_eV": "How far joining raises the film's levels against the substrate's, from where a common vacuum level puts them."}, "search": ["the learned potential PET-MAD, with D3's dispersion, relaxed 32 placings, and has a work of separation of 1.84 J/m² for this one", "TaRuSb ends, before relaxing and in one cell of its face, in TaRuSb, TaRuSb at 2.2 Å", "ScS ends, before relaxing and in one cell of its face, in ScS, ScS at 2.6 Å"], "other_endings": [], "bonding": "shortest distance across 2.50 Å (S–Ta, the film's atom first); contacts within 1.17 times their covalent radii and 0.7 Å of both atoms' shortest: S–Ta 3.8 per nm² at 2.50–2.86 Å, S–Ru 2.5 per nm² at 2.54–2.62 Å, Sc–Sb 5.0 per nm² at 2.78–3.10 Å, Sc–Ru 3.8 per nm² at 2.87–2.98 Å, Sc–Ta 3.8 per nm² at 3.10–3.17 Å", "structure": {"cell_A": [[4.342, 6.141, 0.0], [-8.684, 6.141, 0.0], [0.0, 0.0, 48.0]], "symbols": "Ta Ru Sb Ta Ru Sb Ta Ru Sb Ta Ru Sb Ta Ru Sb Ta Ru Sb Ta Ru Sb Ta Ru Sb Ta Ru Sb Ta Ru Sb Ta Ru Sb Ta Ru Sb Ta Ru Sb Ta Ru Sb Ta Ru Sb Ta Ru Sb Ta Ru Sb Ta Ru Sb Ta Ru Sb Ta Ru Sb Ta Ru Sb Ta Ru Sb Ta Ru Sb Ta Ru Sb Ta Ru Sb Ta Ru Sb Ta Ru Sb Ta Ru Sb Ta Ru Sb Ta Ru Sb Ta Ru Sb Ta Ru Sb Ta Ru Sb Sc S Sc S Sc S Sc S Sc S Sc S Sc S Sc S Sc S Sc S Sc S Sc S Sc S Sc S Sc S Sc S Sc S Sc S Sc S Sc S Sc S Sc S Sc S Sc S Sc S Sc S Sc S Sc S Sc S Sc S", "substrate_atoms": 99, "positions_from_the_learned_potential_A": [[-4.34, 6.14, 6.83], [-6.51, 4.65, 6.83], [-4.34, 9.11, 6.52], [-2.17, 9.23, 8.8], [-4.34, 7.64, 8.87], [-2.17, 6.16, 8.92], [-4.34, 6.13, 11.06], [-6.51, 4.61, 11.04], [-4.34, 9.21, 11.01], [-2.17, 9.21, 13.2], [-4.34, 7.68, 13.2], [-2.17, 6.14, 13.2], [-4.34, 6.14, 15.37], [-6.51, 4.61, 15.37], [-4.34, 9.21, 15.37], [-2.17, 9.21, 17.54], [-4.34, 7.68, 17.54], [-2.17, 6.14, 17.54], [-4.34, 6.14, 19.71], [-2.17, 10.75, 19.71], [-4.34, 9.21, 19.71], [-2.17, 9.21, 21.88], [-4.34, 7.68, 21.88], [-2.17, 6.14, 21.88], [-4.34, 6.14, 24.03], [-2.18, 10.75, 24.05], [-4.34, 9.23, 24.01], [-2.19, 9.23, 26.21], [-4.36, 7.66, 26.13], [-2.16, 6.18, 26.18], [-4.37, 6.09, 28.27], [-6.52, 4.67, 28.44], [-4.37, 9.12, 28.31], [-4.34, 12.28, 6.83], [2.18, 4.65, 6.83], [0.0, 2.97, 6.52], [2.17, 3.09, 8.8], [-0.0, 1.5, 8.87], [-6.51, 6.16, 8.92], [-4.34, 12.27, 11.06], [2.17, 4.61, 11.04], [0.0, 3.07, 11.01], [2.17, 3.07, 13.2], [0.0, 1.54, 13.2], [-6.51, 6.14, 13.2], [-8.68, 6.14, 15.37], [2.17, 4.61, 15.37], [0.0, 3.07, 15.37], [2.17, 3.07, 17.54], [0.0, 1.54, 17.54], [-6.51, 6.14, 17.54], [0.0, 0.0, 19.71], [2.17, 4.61, 19.71], [0.0, 3.07, 19.71], [-6.51, 9.21, 21.88], [0.0, 1.54, 21.88], [-6.51, 6.14, 21.88], [4.34, 6.14, 24.04], [2.17, 4.61, 24.08], [0.01, 3.08, 24.02], [-6.48, 9.25, 26.2], [0.0, 1.52, 26.14], [-6.54, 6.14, 26.21], [0.05, 0.17, 28.45], [2.28, 4.84, 28.6], [0.04, 3.19, 28.14], [0.0, 6.14, 6.83], [-2.17, 4.65, 6.83], [0.0, 9.11, 6.52], [-2.17, 3.09, 8.8], [-0.0, 7.64, 8.87], [2.17, 6.16, 8.92], [0.0, 6.13, 11.06], [-2.17, 4.61, 11.04], [0.0, 9.21, 11.01], [-2.17, 3.07, 13.2], [0.0, 7.68, 13.2], [2.17, 6.14, 13.2], [0.0, 6.14, 15.37], [-2.17, 4.61, 15.37], [-4.34, 3.07, 15.37], [-2.17, 3.07, 17.54], [0.0, 7.68, 17.54], [2.17, 6.14, 17.54], [0.0, 6.14, 19.71], [-2.17, 4.61, 19.71], [0.0, 9.21, 19.71], [-2.17, 3.07, 21.88], [0.0, 7.68, 21.88], [2.17, 6.14, 21.88], [0.01, 6.14, 24.04], [-2.17, 4.6, 24.03], [-4.35, 3.08, 24.03], [-2.18, 3.08, 26.15], [0.01, 7.66, 26.15], [2.17, 6.15, 26.28], [-0.03, 6.21, 28.47], [-2.16, 4.72, 28.3], [0.03, 9.18, 28.25], [0.07, 3.52, 41.17], [2.6, 4.03, 41.48], [2.6, 4.03, 38.79], [0.07, 3.52, 38.71], [0.07, 3.53, 36.16], [2.6, 4.04, 36.16], [2.6, 4.04, 33.58], [0.07, 3.52, 33.54], [-0.02, 3.57, 30.9], [2.5, 4.04, 30.98], [-5.72, 7.62, 41.17], [-3.19, 8.13, 41.48], [-3.19, 8.13, 38.79], [-5.72, 7.61, 38.71], [-5.72, 7.62, 36.16], [-3.19, 8.13, 36.16], [-3.19, 8.12, 33.63], [-5.73, 7.62, 33.47], [-5.62, 7.66, 30.71], [-3.12, 8.1, 31.14], [-2.83, 5.57, 41.17], [-0.3, 6.08, 41.48], [-0.29, 6.08, 38.79], [-2.83, 5.57, 38.71], [-2.82, 5.57, 36.16], [-0.29, 6.08, 36.16], [-0.29, 6.09, 33.55], [-2.83, 5.56, 33.55], [-2.81, 5.58, 30.9], [-0.28, 6.15, 30.98], [2.24, 6.59, 41.17], [0.43, 0.96, 41.48], [0.43, 0.96, 38.79], [2.24, 6.59, 38.71], [2.24, 6.6, 36.16], [0.43, 0.97, 36.16], [0.43, 0.96, 33.52], [2.24, 6.59, 33.56], [2.23, 6.62, 30.95], [0.44, 0.91, 30.88], [-3.55, 10.69, 41.17], [-5.36, 5.06, 41.48], [-5.36, 5.06, 38.79], [-3.55, 10.68, 38.71], [-3.55, 10.69, 36.16], [-5.36, 5.06, 36.16], [-5.37, 5.08, 33.5], [-3.55, 10.69, 33.54], [-3.64, 10.58, 30.9], [-5.41, 5.11, 30.75], [-0.66, 8.64, 41.17], [-2.47, 3.01, 41.48], [-2.46, 3.01, 38.79], [-0.66, 8.64, 38.71], [-0.65, 8.64, 36.16], [-2.46, 3.01, 36.16], [-2.46, 3.0, 33.61], [-0.66, 8.66, 33.57], [-0.67, 8.69, 30.97], [-2.48, 3.0, 31.09]], "relaxed_positions_A": [[-4.34, 6.14, 6.83], [-6.51, 4.65, 6.83], [-4.34, 9.11, 6.52], [-2.17, 9.23, 8.8], [-4.34, 7.64, 8.87], [-2.17, 6.16, 8.92], [-4.34, 6.13, 11.06], [-6.51, 4.61, 11.04], [-4.34, 9.21, 11.01], [-2.17, 9.21, 13.2], [-4.34, 7.68, 13.2], [-2.17, 6.14, 13.2], [-4.34, 6.14, 15.37], [-6.51, 4.61, 15.37], [-4.34, 9.21, 15.37], [-2.17, 9.21, 17.54], [-4.34, 7.68, 17.54], [-2.17, 6.14, 17.54], [-4.34, 6.14, 19.71], [-2.17, 10.75, 19.71], [-4.34, 9.21, 19.71], [-2.17, 9.21, 21.88], [-4.34, 7.68, 21.88], [-2.17, 6.14, 21.88], [-4.35, 6.14, 24.04], [-2.17, 10.75, 24.07], [-4.33, 9.23, 24.02], [-2.19, 9.24, 26.25], [-4.35, 7.68, 26.16], [-2.16, 6.19, 26.18], [-4.36, 6.07, 28.3], [-6.56, 4.7, 28.45], [-4.38, 9.13, 28.35], [-4.34, 12.28, 6.83], [2.18, 4.65, 6.83], [0.0, 2.97, 6.52], [2.17, 3.09, 8.8], [-0.0, 1.5, 8.87], [-6.51, 6.16, 8.92], [-4.34, 12.27, 11.06], [2.17, 4.61, 11.04], [0.0, 3.07, 11.01], [2.17, 3.07, 13.2], [0.0, 1.54, 13.2], [-6.51, 6.14, 13.2], [-8.68, 6.14, 15.37], [2.17, 4.61, 15.37], [0.0, 3.07, 15.37], [2.17, 3.07, 17.54], [0.0, 1.54, 17.54], [-6.51, 6.14, 17.54], [0.0, 0.0, 19.71], [2.17, 4.61, 19.71], [0.0, 3.07, 19.71], [-6.51, 9.21, 21.88], [0.0, 1.54, 21.88], [-6.51, 6.14, 21.88], [4.34, 6.15, 24.06], [2.18, 4.62, 24.09], [0.01, 3.09, 24.03], [-6.47, 9.25, 26.22], [0.02, 1.54, 26.16], [-6.53, 6.15, 26.22], [0.07, 0.18, 28.49], [2.29, 4.82, 28.6], [0.04, 3.19, 28.17], [0.0, 6.14, 6.83], [-2.17, 4.65, 6.83], [0.0, 9.11, 6.52], [-2.17, 3.09, 8.8], [-0.0, 7.64, 8.87], [2.17, 6.16, 8.92], [0.0, 6.13, 11.06], [-2.17, 4.61, 11.04], [0.0, 9.21, 11.01], [-2.17, 3.07, 13.2], [0.0, 7.68, 13.2], [2.17, 6.14, 13.2], [0.0, 6.14, 15.37], [-2.17, 4.61, 15.37], [-4.34, 3.07, 15.37], [-2.17, 3.07, 17.54], [0.0, 7.68, 17.54], [2.17, 6.14, 17.54], [0.0, 6.14, 19.71], [-2.17, 4.61, 19.71], [0.0, 9.21, 19.71], [-2.17, 3.07, 21.88], [0.0, 7.68, 21.88], [2.17, 6.14, 21.88], [0.01, 6.15, 24.05], [-2.17, 4.61, 24.04], [-4.35, 3.08, 24.03], [-2.18, 3.08, 26.18], [0.01, 7.67, 26.17], [2.18, 6.15, 26.29], [-0.06, 6.2, 28.51], [-2.16, 4.73, 28.29], [0.03, 9.18, 28.29], [0.06, 3.5, 41.22], [2.6, 4.02, 41.54], [2.6, 4.02, 38.85], [0.07, 3.5, 38.76], [0.07, 3.51, 36.22], [2.6, 4.02, 36.22], [2.59, 4.03, 33.62], [0.06, 3.52, 33.59], [-0.03, 3.54, 30.93], [2.49, 4.0, 31.0], [-5.72, 7.6, 41.22], [-3.19, 8.11, 41.54], [-3.19, 8.11, 38.85], [-5.72, 7.6, 38.76], [-5.72, 7.6, 36.22], [-3.19, 8.11, 36.22], [-3.21, 8.11, 33.67], [-5.75, 7.61, 33.54], [-5.56, 7.64, 30.79], [-3.11, 8.09, 31.19], [-2.83, 5.55, 41.22], [-0.3, 6.06, 41.54], [-0.29, 6.06, 38.85], [-2.83, 5.55, 38.76], [-2.83, 5.56, 36.22], [-0.29, 6.07, 36.22], [-0.29, 6.09, 33.57], [-2.84, 5.54, 33.59], [-2.83, 5.57, 30.95], [-0.28, 6.14, 31.0], [2.24, 6.57, 41.22], [0.43, 0.95, 41.54], [0.43, 0.95, 38.85], [2.24, 6.57, 38.76], [2.24, 6.58, 36.22], [0.43, 0.95, 36.22], [0.41, 0.95, 33.55], [2.24, 6.57, 33.61], [2.22, 6.57, 31.02], [0.45, 0.9, 30.91], [-3.55, 10.67, 41.22], [-5.36, 5.04, 41.54], [-5.36, 5.04, 38.85], [-3.55, 10.67, 38.76], [-3.55, 10.67, 36.22], [-5.36, 5.04, 36.22], [-5.39, 5.08, 33.5], [-3.56, 10.68, 33.58], [-3.65, 10.53, 30.91], [-5.4, 5.09, 30.77], [-0.66, 8.62, 41.22], [-2.47, 2.99, 41.54], [-2.47, 2.99, 38.85], [-0.66, 8.62, 38.76], [-0.65, 8.63, 36.22], [-2.46, 3.0, 36.22], [-2.46, 2.98, 33.67], [-0.66, 8.65, 33.64], [-0.68, 8.69, 31.05], [-2.48, 2.96, 31.15]], "largest_force_eV_per_A": 0.05}, "notes_on_the_results": {"known_limit": "Against measurements of liquid metals on crystals with a gap, this method's works of separation did worse than predicting no change. They are those of ideal, clean faces, and can be many times the measured ones, above all on diamond, SiC and nitrides. Our DFT code often warns that a k-mesh, which is shifted off Γ, lacks the crystal's symmetry. For 107 bulk crystals with that warning, the HSE06 gaps were within 0.1 eV of VASP's. Its effect on the slabs is untested. ", "warnings": ["The slab of TaRuSb carries a field, by which its levels are put 0.19 eV lower at the interface than in its middle. The values are less sure for that.", "Alone, the slab of TaRuSb has states deep in its gap, as a face that isn't fully reconstructed does. Its bare levels, the dipole and the work may therefore be far from a real surface's, and so may the line-up where the crystals hardly bond."]}, "run_times": ["structure search with the learned potential PET-MAD and D3 (159 atoms): 159 s on 16 vCPUs (AMD EPYC).", "r²SCAN+rVV10 potentials and edges of a bulk crystal in our DFT code (3 atoms): 5 s on 16 vCPUs (AMD EPYC).", "HSE06 band edges of a bulk crystal in our DFT code (3 atoms): 8 s on 16 vCPUs (AMD EPYC).", "r²SCAN+rVV10 relaxation of a slab in our DFT code, 3 runs (60 to 159 atoms): 43 to 837 s each on 16 vCPUs (Intel Xeon).", "r²SCAN+rVV10 single point of a slab in our DFT code (159 atoms): 242 s on 60 vCPUs (Intel Xeon).", "r²SCAN+rVV10 single point of a slab in our DFT code, 2 runs (60 to 99 atoms): 75 to 241 s each on 16 vCPUs (Intel Xeon)."]}